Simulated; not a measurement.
{"material": "Pnnm PtGe₂(101) on I4/mmm Ca₄P₂O(001)", "family": "metals on semiconductors and insulators", "design": {"substrate": "Ca4P2O", "film": "PtGe2", "fit": 1}, "method": "One abrupt interface between two stoichiometric slabs in vacuum, at 0 K, with the film strained to the substrate. Indices are on the axes of each space group's standard setting. Each crystal was relaxed beforehand in r²SCAN+rVV10 in VASP. The learned potential PET-MAD ranked its faces and endings, and with D3 chose the arrangement, and but for magnetic metals and some other magnets set the film's thinning and inner displacements and each slab's far face, which DFT holds as they are. r²SCAN+rVV10 in our DFT code (PAW, 480 eV, dipole correction) relaxed up to 6 Å on each side of the interface, and the same atoms of each slab alone, for up to three pairs of endings. The values are those of the pair with the highest work of separation less the cost of its two cuts, which is the potential's less what the bare slabs gain in DFT. Band edges are those of the unstrained bulk crystals in HSE06, plus any spin–orbit shift from r²SCAN in VASP, lined up by the atoms' potentials in each slab's middle, and followed to the interface along any field there.", "check_against_measurements": {"summary": "The barriers were compared with published measurements on 249 pairs, whatever face was measured and with a pair's two barriers related by its measured gap, and were 0.45 eV off for electrons and 0.53 for holes (root mean square), with the largest misses on wide gaps. Their differences between two substrates under one metal beat predicting none, though for electrons only narrowly without the gaps of over 5 eV, but those between two metals on one substrate didn't: they were 0.44 eV off against 0.38, though 70% of those measured at 0.2 eV or more had the right sign. The works were compared with those of 62 pairs, mostly from liquid drops on ceramics or glass and then raised by 28% (the median by which the solid metals' calculated surface energies exceed their liquids' measured surface tensions), and were 0.76 J/m² too high on average, most of all on nitrides, SiC and diamond, and their differences were worse than predicting none (1.04 against 0.54 J/m²). The dipole is unchecked. Where two metals' barriers were calculated to differ by 0.65 eV or more, the measured difference was typically a third of that, so a ranking of metals is the calculation's, and may not hold in real contacts. The 25 electron barriers that were calculated at 0.6 eV or less, with 1.5 eV or more for holes, were 0.5 eV too low on average. About a fifth of the library was added after this comparison: most of its magnets, ordered alloys and semimetals, every crystal of over 24 atoms, and those with Pr, Nd or a noble gas. Eleven electron barriers with those metals, seven of them Cr's, were then 0.77 eV off, or 0.43 without Cr on BN, which was 2.2 eV too low. Three more were stopped unfinished.", "properties": {"electron barrier": {"bar": "missed, with an error in a change of substrate of 0.63 eV, against a bar of 0.40 and 1.31 for predicting no change", "least_change_taken_as_resolved": "0.65 eV"}, "hole barrier": {"bar": "missed, with an error in a change of substrate of 0.80 eV, against a bar of 0.40 and 1.71 for predicting no change", "least_change_taken_as_resolved": "0.8 eV"}}, "failed": {"a barrier's change between two metals on one substrate": "an error of 0.44 eV, against a bar of 0.40 and 0.38 for predicting no change", "work of separation": "an error in a change of 1.04 J/m², against a bar of 0.45 and 0.54 for predicting no change"}}, "known_limit": "Against measurements of liquid metals on crystals with a gap, this method's works of separation did worse than predicting no change. They are those of ideal, clean faces, and can be many times the measured ones, above all on diamond, SiC and nitrides. Our DFT code often warns that a k-mesh, which is shifted off Γ, lacks the crystal's symmetry. For 107 bulk crystals with that warning, the HSE06 gaps were within 0.1 eV of VASP's. Its effect on the slabs is untested.", "warnings": ["Nothing tests how far the two crystals would react in time, or whether this interface could be grown. Other faces, endings or oxygen contents can give very different values."], "caution": "Some of these results are doubtful; see the notes after them.", "substrate": {"formula": "Ca4P2O", "space_group": "I4/mmm", "lattice_lengths_A": [4.483, 4.483, 15.008], "face": "(001)", "cells_in_the_ending": 1, "outer_planes_before_relaxing": "Ca, P at 0.6 Å, Ca₂O at 2.6 Å", "on_the_relaxed_bare_face": "each element's outermost atom lies at a depth of 0.0 Å for Ca, 0.4 Å for P and 2.5 Å for O", "hse06_gap_eV": 2.04, "r2scan_rvv10_gap_without_spin_orbit_coupling_eV": 1.58, "spin_orbit_coupling_included": false, "bare_ionisation_energy_eV": 3.95, "bare_electron_affinity_eV": 1.91}, "film": {"formula": "PtGe2", "space_group": "Pnnm", "lattice_lengths_A": [5.759, 6.216, 2.939], "face": "(101)", "cells_in_the_ending": 1, "outer_planes_before_relaxing": "Ge₂, Pt₂ at 0.4 Å, Ge₂ at 0.9 Å, Ge₂ at 2.6 Å", "on_the_relaxed_bare_face": "each element's outermost atom lies at a depth of 0.0 Å for Ge and 0.0 Å for Pt", "note": "The lattice lengths are the unstrained crystal's, and the bare levels the strained film's.", "bare_work_function_eV": 4.56}, "fit": "1 cell of PtGe₂(101) on 2 of Ca₄P₂O(001), with [10-1] along [1-10], in 40.2 Å² and 72 atoms; the film is strained by +2.0% and −1.9% in the plane and +0.0% along its normal", "values": {"electron_barrier_eV": 0.87, "hole_barrier_eV": 1.16, "work_of_separation_J_per_m2": 1.54, "shortest_distance_across_A": 2.54, "interface_dipole_eV": 1.77}, "standard_errors": {}, "definitions": {"electron_barrier_eV": "The substrate's conduction edge less the Fermi level.", "hole_barrier_eV": "The Fermi level less the substrate's valence edge.", "work_of_separation_J_per_m2": "The energy to part the interface into two relaxed slabs, with the film still strained.", "shortest_distance_across_A": "The shortest distance between an atom of the substrate and one of the film.", "interface_dipole_eV": "How far joining raises the film's levels against the substrate's, from where a common vacuum level puts them."}, "search": ["the learned potential PET-MAD, with D3's dispersion, relaxed 32 placings, and has a work of separation of 1.64 J/m² for this one", "Ca₄P₂O ends, before relaxing and in one cell of its face, in Ca, P at 0.6 Å, Ca₂O at 2.6 Å", "PtGe₂ ends, before relaxing and in one cell of its face, in Ge₂, Pt₂ at 0.4 Å, Ge₂ at 0.9 Å, Ge₂ at 2.6 Å"], "other_endings": [], "bonding": "shortest distance across 2.54 Å (Pt–P, the film's atom first); contacts within 1.17 times their covalent radii and 0.7 Å of both atoms' shortest: Pt–P 5.0 per nm² at 2.54 Å, Ge–Ca 10.0 per nm² at 2.94–2.96 Å", "structure": {"cell_A": [[4.483, 4.483, 0.0], [-4.483, 4.483, 0.0], [0.0, 0.0, 48.0]], "symbols": "Ca P Ca Ca O P Ca Ca P Ca Ca O P Ca Ca P Ca Ca O P Ca Ca P Ca Ca O P Ca Ca P Ca Ca O P Ca Ca P Ca Ca O P Ca Ge Ge Pt Pt Ge Ge Ge Ge Pt Pt Ge Ge Ge Ge Pt Pt Ge Ge Ge Ge Pt Pt Ge Ge Ge Ge Pt Pt Ge Ge", "substrate_atoms": 42, "positions_from_the_learned_potential_A": [[0.0, 0.01, 7.41], [2.24, 2.24, 7.86], [-2.24, 4.48, 9.92], [-0.0, 2.24, 9.93], [-0.0, 8.96, 9.88], [2.24, 2.24, 11.98], [-0.0, 8.97, 12.54], [2.24, 2.24, 14.85], [0.0, 0.0, 15.4], [0.0, 2.24, 17.45], [-2.24, 4.48, 17.45], [2.24, 2.24, 17.45], [0.0, 0.0, 19.49], [2.24, 2.24, 20.05], [-4.48, 4.48, 22.35], [2.24, 2.24, 22.91], [-2.24, 4.49, 24.93], [0.0, 2.24, 24.92], [-0.0, 8.96, 24.9], [-2.21, 6.74, 26.95], [4.39, 4.44, 27.46], [0.0, 4.49, 7.41], [2.24, 6.72, 7.86], [2.24, 4.48, 9.92], [-0.0, 6.72, 9.93], [-0.0, 4.48, 9.88], [2.24, 6.72, 11.98], [-0.0, 4.48, 12.54], [-2.24, 2.24, 14.85], [0.0, 4.48, 15.4], [0.0, 6.72, 17.45], [2.24, 4.48, 17.45], [2.24, 6.72, 17.45], [0.0, 4.48, 19.49], [2.24, 6.72, 20.05], [0.0, 4.48, 22.35], [2.24, 6.72, 22.91], [2.24, 4.49, 24.91], [0.01, 6.72, 24.93], [0.0, 4.48, 24.91], [-2.22, 2.26, 26.95], [-0.05, 4.43, 27.45], [-0.36, 5.26, 40.59], [-3.64, 4.07, 40.59], [-1.32, 7.5, 40.24], [-1.4, 3.1, 40.23], [2.13, 5.28, 40.13], [0.87, 2.07, 40.13], [-1.45, 4.18, 38.04], [-0.25, 7.47, 38.04], [-2.53, 6.4, 37.71], [1.97, 6.38, 37.71], [0.93, 4.15, 37.3], [-0.27, 0.88, 37.31], [-2.4, 3.2, 35.53], [-1.24, 6.51, 35.51], [-3.48, 5.43, 35.08], [1.0, 5.43, 35.08], [-0.09, 3.17, 34.63], [3.24, 4.36, 34.65], [1.02, 6.68, 32.91], [-2.23, 5.45, 32.9], [0.02, 8.92, 32.43], [0.01, 4.45, 32.43], [-1.17, 2.23, 31.94], [2.29, 3.26, 31.95], [-1.1, 4.69, 30.16], [0.26, 7.82, 30.14], [-2.01, 6.93, 29.46], [-1.99, 2.42, 29.46], [1.43, 4.72, 30.0], [0.29, 1.38, 30.01]], "relaxed_positions_A": [[0.0, 0.01, 7.41], [2.24, 2.24, 7.86], [-2.24, 4.48, 9.92], [-0.0, 2.24, 9.93], [-0.0, 8.96, 9.88], [2.24, 2.24, 11.98], [0.0, 8.97, 12.54], [2.24, 2.24, 14.85], [0.0, 0.0, 15.4], [0.0, 2.24, 17.45], [-2.24, 4.48, 17.45], [2.24, 2.24, 17.45], [0.0, 0.0, 19.49], [2.24, 2.24, 20.05], [-4.48, 4.48, 22.35], [2.24, 2.24, 22.91], [-2.24, 4.49, 24.93], [0.0, 2.24, 24.92], [-0.0, 8.97, 24.86], [-2.21, 6.74, 26.96], [4.4, 4.45, 27.47], [0.0, 4.49, 7.41], [2.24, 6.72, 7.86], [2.24, 4.48, 9.92], [-0.0, 6.72, 9.93], [-0.0, 4.48, 9.88], [2.24, 6.72, 11.98], [0.0, 4.48, 12.54], [-2.24, 2.24, 14.85], [0.0, 4.48, 15.4], [0.0, 6.72, 17.45], [2.24, 4.48, 17.45], [2.24, 6.72, 17.45], [0.0, 4.48, 19.49], [2.24, 6.72, 20.05], [0.0, 4.48, 22.35], [2.24, 6.72, 22.91], [2.24, 4.48, 24.91], [0.01, 6.72, 24.92], [0.0, 4.48, 24.87], [-2.22, 2.27, 26.96], [-0.04, 4.42, 27.46], [-0.4, 5.22, 40.59], [-3.68, 4.02, 40.59], [-1.36, 7.46, 40.24], [-1.45, 3.06, 40.23], [2.09, 5.24, 40.13], [0.82, 2.03, 40.13], [-1.49, 4.14, 38.05], [-0.29, 7.43, 38.04], [-2.58, 6.36, 37.71], [1.93, 6.33, 37.71], [0.88, 4.11, 37.3], [-0.32, 0.84, 37.31], [-2.44, 3.16, 35.53], [-1.28, 6.46, 35.51], [-3.53, 5.39, 35.08], [0.96, 5.39, 35.08], [-0.13, 3.13, 34.63], [3.2, 4.32, 34.65], [1.03, 6.67, 32.92], [-2.25, 5.47, 32.92], [-0.0, 8.91, 32.47], [-0.01, 4.43, 32.48], [-1.16, 2.2, 31.97], [2.25, 3.28, 31.97], [-1.1, 4.7, 30.19], [0.27, 7.82, 30.18], [-2.0, 6.94, 29.48], [-1.98, 2.44, 29.48], [1.41, 4.75, 30.02], [0.32, 1.37, 30.03]], "largest_force_eV_per_A": 0.016}, "notes_on_the_results": {"warnings": ["The joined cell has rearranged, moving an atom of Ge in PtGe₂ by 1.7 Å, and another search could end elsewhere.", "Alone, the slab of PtGe₂ has rearranged, moving an atom of Ge by 1.5 Å, much as in the joined cell. Its bare levels are that slab's, and the work is measured against it."]}, "run_times": ["structure search with the learned potential PET-MAD and D3 (72 atoms): 90 s on 16 vCPUs (AMD EPYC).", "r²SCAN+rVV10 potentials and edges of a bulk crystal in our DFT code (7 atoms): 5 s on 16 vCPUs (AMD EPYC).", "HSE06 band edges of a bulk crystal in our DFT code (7 atoms): 6 s on 16 vCPUs (AMD EPYC).", "r²SCAN+rVV10 relaxation of a slab in our DFT code, 3 runs (30 to 72 atoms): 56 to 474 s each on 16 vCPUs (Intel Xeon).", "r²SCAN+rVV10 single point of a slab in our DFT code, 3 runs (30 to 72 atoms): 43 to 318 s each on 16 vCPUs (Intel Xeon)."]}